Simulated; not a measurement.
{"formula": "Ag2ZnGeSe4", "space_group": "I-4", "property": "Pockels effect", "method": {"name": "r²SCAN perturbation theory for χ⁽²⁾, the Raman tensors, the Born charges and the vibrations at Γ, in a clamped cell at 0 K and at low optical frequency", "program": "The DFT code, with our own scripts for combining those by Veithen, Gonze and Ghosez's formula", "known_error": "The error of these figures isn't known, since our tests against measurement counted no such run."}, "notes": ["The remaining notes are on the crystal's structure and ground state.", "r²SCAN puts Cu's and Ag's filled d levels too high, so such a compound's gap is typically 0.6 to 1.1 eV too narrow, and can close."], "caution": "Some of these results are doubtful; see the notes after them.", "structure": {"cell": {"a": 6.005, "c": 11.012}, "sites": [["Ag", "2a", 0, 0, 0], ["Ag", "2c", 0, 0.5, 0.25], ["Zn", "2b", 0, 0, 0.5], ["Ge", "2d", 0, 0.5, 0.75], ["Se", "8g", 0.2171, 0.2576, 0.6261]], "relaxed_in": "r²SCAN", "starting_structure": "a guess, made by putting other elements into another crystal's structure, and relaxing or resizing it with learned potentials"}, "values": {"largest_r_pm_per_V": null, "largest_n3r_pm_per_V": null, "largest_n3r_over_the_permittivity_along_the_field_pm_per_V": null}, "ground_state": {"method": "r²SCAN", "program": "dft", "energy_above_hull_meV_per_atom": 0, "magnetic_order": "none"}, "notes_on_the_results": {"notes": ["This run failed a check, so its figures are only in these notes, as calculated, and aren't given as values. In r²SCAN the least direct gap is only 0.68 eV, under our limit of 0.7 eV, below which a response of third order depends strongly on the gap, and may not be converged.", "The electrons' response keeps r²SCAN's own gap, which is about 0.7 eV on its k-mesh, though a mesh can miss the band edges. The cell is clamped, as above its acoustic resonances, so the part that a piezoelectric strain adds is left out.", "r in pm/V, with its electrons' and its ions' parts in brackets, and x, y and z along a, b and c: r₄₁ = −5.44 (−4.40, −1.05), r₆₃ = −5.00 (−4.41, −0.59), r₁₃ = −0.34 (−0.31, −0.04), r₅₁ = +0.29 (−0.30, +0.60), and symmetry gives the rest.", "The largest coefficient for any polarisation of the light and direction of the field is 6.14 pm/V, for light polarised at θ = 53° from z and φ = 43° from x, and a field at θ = 59° from z and φ = 50° from x. The clamped permittivity along that field is 11.2.", "Of that coefficient, taken as positive, the electrons give +5.05 pm/V and the ions +1.08. The ions' largest parts come from the vibrations at 206 cm⁻¹ (+0.47 pm/V, with its kinetic energy 52% on Se and 45% on Zn), 155 cm⁻¹ (+0.43 pm/V, with 68% on Se and 29% on Ag) and 123 cm⁻¹ (+0.29 pm/V, with 40% on Ag, 33% on Se and 18% on Zn).", "The electrons' refractive index n at low frequency is 2.892 for light polarised across c and 2.896 along it. A field E changes the refractive index n by −n³rE/2.", "The product n³r reaches 149 pm/V, for about the same light and field as r.", "The ratio of n³r to the clamped permittivity along the field reaches 13.3 pm/V, for about the same light and field as r."]}, "run_times": {"this_property": ["r²SCAN DFPT Raman tensors and χ⁽²⁾ with their ground state (8 atoms, 4×4×4 k-mesh, 7×7×7 k-mesh for the density and further k-points of its own for the field's response): 24 min on 16 vCPUs (AMD EPYC).", "r²SCAN DFPT Γ-point phonons, permittivity and Born charges with their ground state (8 atoms, 200 k-points, further k-points of its own for the field's response): 1.9 min on 16 vCPUs (AMD EPYC).", "Together these used 6.8 vCPU-hours."]}}